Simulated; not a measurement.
{"material": "Cmcm ZrSi₂(001) on P4₂/mnm SnO₂(101)", "family": "metals on semiconductors and insulators", "design": {"substrate": "SnO2", "film": "ZrSi2", "fit": 1}, "method": "One abrupt interface between two stoichiometric slabs in vacuum, at 0 K, with the film strained to the substrate. Indices are on the axes of each space group's standard setting. Each crystal was relaxed beforehand in r²SCAN+rVV10 in VASP. The learned potential PET-MAD ranked its faces and endings, and with D3 chose the arrangement, and but for magnetic metals and some other magnets set the film's thinning and inner displacements and each slab's far face, which DFT holds as they are. r²SCAN+rVV10 in our DFT code (PAW, 480 eV, dipole correction) relaxed up to 6 Å on each side of the interface, and the same atoms of each slab alone, for up to three pairs of endings. The values are those of the pair with the highest work of separation less the cost of its two cuts, which is the potential's less what the bare slabs gain in DFT. Band edges are those of the unstrained bulk crystals in HSE06, plus any spin–orbit shift from r²SCAN in VASP, lined up by the atoms' potentials in each slab's middle, and followed to the interface along any field there.", "check_against_measurements": {"summary": "The barriers were compared with published measurements on 249 pairs, whatever face was measured and with a pair's two barriers related by its measured gap, and were 0.45 eV off for electrons and 0.53 for holes (root mean square), with the largest misses on wide gaps. Their differences between two substrates under one metal beat predicting none, though for electrons only narrowly without the gaps of over 5 eV, but those between two metals on one substrate didn't: they were 0.44 eV off against 0.38, though 70% of those measured at 0.2 eV or more had the right sign. The works were compared with those of 62 pairs, mostly from liquid drops on ceramics or glass and then raised by 28% (the median by which the solid metals' calculated surface energies exceed their liquids' measured surface tensions), and were 0.76 J/m² too high on average, most of all on nitrides, SiC and diamond, and their differences were worse than predicting none (1.04 against 0.54 J/m²). The dipole is unchecked. Where two metals' barriers were calculated to differ by 0.65 eV or more, the measured difference was typically a third of that, so a ranking of metals is the calculation's, and may not hold in real contacts. The 25 electron barriers that were calculated at 0.6 eV or less, with 1.5 eV or more for holes, were 0.5 eV too low on average. About a fifth of the library was added after this comparison: most of its magnets, ordered alloys and semimetals, every crystal of over 24 atoms, and those with Pr, Nd or a noble gas. Eleven electron barriers with those metals, seven of them Cr's, were then 0.77 eV off, or 0.43 without Cr on BN, which was 2.2 eV too low. Three more were stopped unfinished.", "properties": {"electron barrier": {"bar": "missed, with an error in a change of substrate of 0.63 eV, against a bar of 0.40 and 1.31 for predicting no change", "least_change_taken_as_resolved": "0.65 eV"}, "hole barrier": {"bar": "missed, with an error in a change of substrate of 0.80 eV, against a bar of 0.40 and 1.71 for predicting no change", "least_change_taken_as_resolved": "0.8 eV"}}, "failed": {"a barrier's change between two metals on one substrate": "an error of 0.44 eV, against a bar of 0.40 and 0.38 for predicting no change", "work of separation": "an error in a change of 1.04 J/m², against a bar of 0.45 and 0.54 for predicting no change"}}, "known_limit": "Against measurements of liquid metals on crystals with a gap, this method's works of separation did worse than predicting no change. They are those of ideal, clean faces, and can be many times the measured ones, above all on diamond, SiC and nitrides.", "warnings": ["Nothing tests how far the two crystals would react in time, or whether this interface could be grown. Other faces, endings or oxygen contents can give very different values."], "caution": "Some of these results are doubtful; see the notes after them.", "substrate": {"formula": "SnO2", "space_group": "P4_2/mnm", "lattice_lengths_A": [4.752, 4.752, 3.205], "face": "(101)", "cells_in_the_ending": 1, "outer_planes_before_relaxing": "O₂, Sn₂ at 0.8 Å, O₂ at 1.6 Å, O₂ at 2.7 Å", "on_the_relaxed_bare_face": "each element's outermost atom lies at a depth of 0.0 Å for O and 0.9 Å for Sn", "hse06_gap_eV": 2.85, "r2scan_rvv10_gap_without_spin_orbit_coupling_eV": 1.75, "spin_orbit_coupling_included": true, "bare_ionisation_energy_eV": 8.7, "bare_electron_affinity_eV": 5.85}, "film": {"formula": "ZrSi2", "space_group": "Cmcm", "lattice_lengths_A": [3.682, 14.811, 3.664], "face": "(001)", "cells_in_the_ending": 1, "outer_planes_before_relaxing": "ZrSi₂, ZrSi₂ at 1.8 Å", "on_the_relaxed_bare_face": "each element's outermost atom lies at a depth of 0.0 Å for Si and 0.2 Å for Zr", "note": "The lattice lengths are the unstrained crystal's, and the bare levels the strained film's.", "bare_work_function_eV": 4.39}, "fit": "2 cells of ZrSi₂(001) on 2 of SnO₂(101), with [1-10] along [1-1-1], in 54.5 Å² and 126 atoms; the film is strained by +3.5% and −3.5% in the plane and +0.0% along its normal", "values": {"electron_barrier_eV": 0.03, "hole_barrier_eV": 2.83, "work_of_separation_J_per_m2": 2.47, "shortest_distance_across_A": 1.72, "interface_dipole_eV": -1.48}, "standard_errors": {"electron_barrier_eV": 0.2, "hole_barrier_eV": 0.2, "interface_dipole_eV": 0.2}, "definitions": {"electron_barrier_eV": "The substrate's conduction edge less the Fermi level.", "hole_barrier_eV": "The Fermi level less the substrate's valence edge.", "work_of_separation_J_per_m2": "The energy to part the interface into two relaxed slabs, with the film still strained.", "shortest_distance_across_A": "The shortest distance between an atom of the substrate and one of the film.", "interface_dipole_eV": "How far joining raises the film's levels against the substrate's, from where a common vacuum level puts them.", "standard_errors": "Rough allowances for tied endings, a field in a slab, charge in r²SCAN's bands or a semimetal's gap on the k-mesh. They aren't statistical, and leave out the method's own error."}, "search": ["the learned potential PET-MAD, with D3's dispersion, relaxed 32 placings, and has a work of separation of 2.63 J/m² for this one", "SnO₂ ends, before relaxing and in one cell of its face, in O₂, Sn₂ at 0.8 Å, O₂ at 1.6 Å, O₂ at 2.7 Å", "ZrSi₂ ends, before relaxing and in one cell of its face, in ZrSi₂, ZrSi₂ at 1.8 Å"], "other_endings": [], "bonding": "shortest distance across 1.72 Å (Si–O, the film's atom first); contacts within 1.17 times their covalent radii and 0.7 Å of both atoms' shortest: Si–O 3.7 per nm² at 1.72–1.74 Å, Zr–O 3.7 per nm² at 2.04–2.06 Å, Si–Sn 3.7 per nm² at 2.73 Å", "structure": {"cell_A": [[4.752, 5.732, 0.0], [-4.752, 5.732, 0.0], [0.0, 0.0, 44.8]], "symbols": "O O Sn Sn O O O O Sn Sn O O O O Sn Sn O O O O Sn Sn O O O O Sn Sn O O O O Sn Sn O O O O Sn Sn O O O O Sn Sn O O O O Sn Sn O O O O Sn Sn O O O O Sn Sn O O O O Sn Sn O O O O Sn Sn O O O O Sn Sn O O Zr Si Si Zr Si Si Zr Si Si Zr Si Si Zr Si Si Zr Si Si Zr Si Si Zr Si Si Zr Si Si Zr Si Si Zr Si Si Zr Si Si Zr Si Si Zr Si Si", "substrate_atoms": 84, "positions_from_the_learned_potential_A": [[1.49, 3.85, 7.2], [-3.88, 6.72, 7.2], [0.18, 5.09, 8.07], [-2.56, 7.96, 8.07], [-1.47, 6.24, 8.77], [-0.91, 9.11, 8.77], [1.46, 2.03, 9.95], [0.92, 4.89, 9.95], [-0.03, 3.22, 10.68], [-2.34, 6.09, 10.68], [3.3, 4.43, 11.5], [-0.93, 7.3, 11.5], [-3.3, 5.96, 12.53], [0.92, 3.1, 12.53], [0.0, 1.44, 13.34], [2.38, 4.3, 13.34], [-1.45, 8.37, 14.15], [3.83, 5.51, 14.15], [1.45, 4.17, 15.18], [0.92, 1.31, 15.18], [-0.0, 5.38, 16.0], [-2.38, 8.24, 16.0], [-1.45, 6.58, 16.81], [-0.92, 9.45, 16.81], [1.45, 2.38, 17.84], [0.92, 5.25, 17.84], [-0.0, 3.58, 18.65], [-2.38, 6.45, 18.65], [3.3, 4.79, 19.47], [-0.92, 7.65, 19.47], [-3.28, 6.32, 20.52], [0.89, 3.46, 20.53], [-0.05, 1.76, 21.29], [2.39, 4.64, 21.29], [-1.47, 8.7, 22.14], [-0.85, 5.82, 22.1], [1.55, 4.61, 23.17], [0.82, 1.7, 23.14], [-4.68, 5.68, 23.98], [2.27, 2.83, 23.93], [-1.69, 6.71, 24.62], [-0.89, 9.74, 24.82], [1.49, 9.58, 7.2], [0.88, 6.72, 7.2], [0.18, 10.82, 8.07], [2.19, 7.96, 8.07], [3.29, 6.24, 8.77], [-0.91, 3.38, 8.77], [1.46, 7.76, 9.95], [-3.83, 4.89, 9.95], [-0.03, 8.95, 10.68], [2.41, 6.09, 10.68], [-1.45, 4.43, 11.5], [-0.93, 1.57, 11.5], [1.45, 5.96, 12.53], [0.92, 8.83, 12.53], [-0.0, 7.17, 13.34], [-2.38, 4.3, 13.34], [-1.45, 2.64, 14.15], [-0.92, 5.51, 14.15], [-3.3, 4.17, 15.18], [0.92, 7.04, 15.18], [0.0, 11.11, 16.0], [2.38, 8.24, 16.0], [3.3, 6.58, 16.81], [-0.92, 3.71, 16.81], [1.45, 8.11, 17.84], [-3.83, 5.25, 17.84], [-0.0, 9.32, 18.65], [2.38, 6.45, 18.65], [-1.45, 4.79, 19.47], [-0.92, 1.92, 19.47], [1.49, 6.33, 20.52], [0.9, 9.2, 20.51], [0.01, 7.52, 21.29], [-2.35, 4.63, 21.29], [-1.51, 2.95, 22.16], [3.84, 5.82, 22.17], [-3.22, 4.57, 23.15], [0.88, 7.46, 23.19], [0.04, 5.74, 23.93], [2.35, 8.62, 24.05], [3.3, 6.9, 24.96], [-0.61, 3.89, 24.65], [-0.01, 3.66, 37.39], [0.43, 6.33, 37.6], [-0.47, 0.97, 37.3], [2.45, 5.44, 35.68], [1.79, 2.69, 35.62], [-1.74, 2.41, 35.66], [-0.02, 3.63, 33.78], [0.69, 6.43, 33.8], [-0.54, 0.92, 33.76], [2.47, 5.44, 31.97], [1.77, 2.66, 31.97], [-1.76, 2.41, 31.97], [-0.03, 3.64, 30.15], [0.67, 6.4, 30.12], [-0.52, 0.93, 30.15], [2.5, 5.43, 28.35], [1.82, 2.71, 28.4], [-1.73, 2.47, 28.21], [0.17, 3.66, 26.5], [0.72, 6.37, 26.48], [-0.64, 1.03, 26.49], [-2.39, 6.53, 37.39], [2.8, 3.47, 37.6], [-2.84, 3.84, 37.3], [0.08, 8.3, 35.68], [-0.58, 5.55, 35.62], [-4.12, 5.27, 35.66], [-2.4, 6.49, 33.78], [-1.68, 9.29, 33.8], [-2.92, 3.79, 33.76], [0.1, 8.3, 31.97], [-0.6, 5.53, 31.97], [-4.14, 5.27, 31.97], [-2.39, 6.49, 30.15], [-1.66, 9.29, 30.17], [-2.93, 3.8, 30.13], [0.05, 8.29, 28.3], [-0.64, 5.52, 28.25], [-4.13, 5.24, 28.29], [-2.47, 6.64, 26.49], [-1.59, 9.45, 26.36], [-2.95, 3.83, 26.57]], "relaxed_positions_A": [[1.49, 3.85, 7.2], [-3.88, 6.72, 7.2], [0.18, 5.09, 8.07], [-2.56, 7.96, 8.07], [-1.47, 6.24, 8.77], [-0.91, 9.11, 8.77], [1.46, 2.03, 9.95], [0.92, 4.89, 9.95], [-0.03, 3.22, 10.68], [-2.34, 6.09, 10.68], [3.3, 4.43, 11.5], [-0.93, 7.3, 11.5], [-3.3, 5.96, 12.53], [0.92, 3.1, 12.53], [0.0, 1.44, 13.34], [2.38, 4.3, 13.34], [-1.45, 8.37, 14.15], [3.83, 5.51, 14.15], [1.45, 4.17, 15.18], [0.92, 1.31, 15.18], [0.0, 5.38, 16.0], [-2.38, 8.24, 16.0], [-1.45, 6.58, 16.81], [-0.92, 9.45, 16.81], [1.45, 2.38, 17.84], [0.92, 5.25, 17.84], [0.0, 3.58, 18.65], [-2.38, 6.45, 18.65], [3.3, 4.79, 19.47], [-0.92, 7.65, 19.47], [-3.3, 6.32, 20.5], [0.9, 3.46, 20.51], [-0.05, 1.78, 21.3], [2.39, 4.66, 21.3], [-1.47, 8.7, 22.13], [-0.85, 5.83, 22.08], [1.54, 4.61, 23.16], [0.84, 1.71, 23.13], [-4.67, 5.71, 24.01], [2.29, 2.83, 23.92], [-1.7, 6.72, 24.57], [-0.93, 9.75, 24.81], [1.49, 9.58, 7.2], [0.88, 6.72, 7.2], [0.18, 10.82, 8.07], [2.19, 7.96, 8.07], [3.29, 6.24, 8.77], [-0.91, 3.38, 8.77], [1.46, 7.76, 9.95], [-3.83, 4.89, 9.95], [-0.03, 8.95, 10.68], [2.41, 6.09, 10.68], [-1.45, 4.43, 11.5], [-0.93, 1.57, 11.5], [1.45, 5.96, 12.53], [0.92, 8.83, 12.53], [0.0, 7.17, 13.34], [-2.38, 4.3, 13.34], [-1.45, 2.64, 14.15], [-0.92, 5.51, 14.15], [-3.3, 4.17, 15.18], [0.92, 7.04, 15.18], [0.0, 11.11, 16.0], [2.38, 8.24, 16.0], [3.3, 6.58, 16.81], [-0.92, 3.71, 16.81], [1.45, 8.11, 17.84], [-3.83, 5.25, 17.84], [0.0, 9.32, 18.65], [2.38, 6.45, 18.65], [-1.45, 4.79, 19.47], [-0.92, 1.92, 19.47], [1.49, 6.34, 20.51], [0.91, 9.2, 20.5], [0.01, 7.53, 21.3], [-2.35, 4.65, 21.3], [-1.53, 2.95, 22.14], [3.85, 5.83, 22.18], [-3.27, 4.56, 23.13], [0.89, 7.46, 23.18], [0.04, 5.75, 23.95], [2.34, 8.64, 24.06], [3.29, 6.91, 24.96], [-0.61, 3.9, 24.59], [-0.04, 3.67, 37.43], [0.4, 6.34, 37.64], [-0.49, 0.98, 37.34], [2.43, 5.45, 35.72], [1.77, 2.7, 35.66], [-1.77, 2.42, 35.7], [-0.05, 3.64, 33.82], [0.67, 6.44, 33.84], [-0.57, 0.93, 33.8], [2.44, 5.45, 32.01], [1.75, 2.67, 32.01], [-1.79, 2.42, 32.01], [-0.04, 3.66, 30.17], [0.61, 6.42, 30.16], [-0.55, 0.94, 30.16], [2.44, 5.44, 28.4], [1.83, 2.72, 28.33], [-1.75, 2.46, 28.22], [0.09, 3.69, 26.5], [0.73, 6.43, 26.5], [-0.68, 1.01, 26.51], [-2.41, 6.54, 37.43], [2.78, 3.48, 37.64], [-2.87, 3.85, 37.34], [0.05, 8.31, 35.72], [-0.61, 5.56, 35.66], [-4.15, 5.28, 35.7], [-2.43, 6.5, 33.82], [-1.71, 9.3, 33.84], [-2.94, 3.8, 33.8], [0.07, 8.32, 32.01], [-0.63, 5.54, 32.01], [-4.16, 5.28, 32.01], [-2.4, 6.51, 30.18], [-1.75, 9.28, 30.19], [-2.96, 3.81, 30.15], [0.03, 8.31, 28.35], [-0.62, 5.55, 28.28], [-4.18, 5.27, 28.31], [-2.48, 6.6, 26.47], [-1.6, 9.48, 26.37], [-3.01, 3.83, 26.57]], "largest_force_eV_per_A": 0.019}, "notes_on_the_results": {"warnings": ["The Fermi level has reached r²SCAN's own conduction band, whose carriers hold it back, so the barriers are less sure. The edges are read just behind the relaxed atoms."]}, "run_times": ["structure search with the learned potential PET-MAD and D3 (126 atoms): 412 s on 16 vCPUs (AMD EPYC).", "r²SCAN+rVV10 potentials and edges of a bulk crystal in our DFT code (6 atoms): 6 s on 16 vCPUs (Intel Xeon).", "HSE06 band edges of a bulk crystal in our DFT code (6 atoms): 5 s on 16 vCPUs (AMD EPYC).", "r²SCAN+rVV10 relaxation of a slab in our DFT code, 3 runs (42 to 126 atoms): 33 to 328 s each on 16 vCPUs (Intel Xeon).", "r²SCAN+rVV10 single point of a slab in our DFT code, 3 runs (42 to 126 atoms): 31 to 307 s each on 16 vCPUs (Intel Xeon)."]}